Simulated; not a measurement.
{"formula": "FrEuMnSe3", "space_group": "Cmcm", "property": "magnetic ground state among collinear orders", "method": {"name": "r²SCAN+rVV10", "program": "dft", "known_error": "On metals of V to Ni other than oxides and halides in our tests, it told rightly whether a magnet has a net moment or is an antiferromagnet in 82 of 96, made strong magnets' net moments 14% too large on average, and gave moments to 13 of 22 that have no magnetic order."}, "notes": ["The moments are spins alone, and a site's is that within a sphere whose radius is about 0.4 of its atom's shortest bond.", "A label such as Se1 counts that element's sites, in the structure's order.", "The values with spin–orbit coupling rest on a further run, with no atom moved and the spins started along c. All the others leave it out.", "The polarisation is averaged over about 0.1 eV.", "Eu's filled 4f levels lie too high, and can add states of one spin at the Fermi level, so the polarisation may be far too large.", "Nearly all the compounds of Fr from which the hull is built are copies of like elements' compounds, so a missing competing phase is likelier than usual.", "r²SCAN puts Eu's filled 4f levels too high, which narrows the gap of a compound of divalent Eu or closes it, and its volume can be 5% too small.", "Without a U, r²SCAN+rVV10 can turn an insulating sulfide or selenide with moments into a metal, as r²SCAN did GaV₄S₈ in our tests, though most such metals had no gap in HSE06 either.", "r²SCAN+rVV10 can give a metal moments that are too large, or that the real one lacks, and can choose the wrong order."], "caution": "Some of these results are doubtful; see the notes after them.", "structure": {"cell": {"a": 4.279, "b": 15.911, "c": 11.41}, "sites": [["Fr", "4c", 0, 0.2637, 0.25], ["Eu", "4a", 0, 0, 0], ["Mn", "4c", 0, 0.5437, 0.25], ["Se", "4c", 0, 0.954, 0.25], ["Se", "8f", 0, 0.38, 0.5629]], "relaxed_in": "r²SCAN+rVV10", "starting_structure": "a guess, made by putting other elements into another crystal's structure, with its cell estimated from like compounds, by learned potentials and a fit to DFT's volumes"}, "values": {"magnetic_order": "ferromagnetic", "kind_of_order_is_decided_in_this_method": false, "net_moment_μB_per_formula_unit": 11.0, "magnetisation_T": 0.66, "site_moments_μB": {"Eu": 6.52, "Mn": 4.08, "Se1": -0.04, "Se2": -0.07}, "spin_polarisation_at_fermi_level_percent": 100, "whole_band_gap_of_the_insulating_spin_eV": 2.32, "with_spin_orbit": {"sizes_of_spin_moments_μB": {"Eu": 6.48, "Mn": 4.08}, "net_spin_moment_μB_per_formula_unit": 10.98}, "without_it_on_the_same_k_points": {"sizes_of_spin_moments_μB": {"Eu": 6.51, "Mn": 4.08}, "net_spin_moment_μB_per_formula_unit": 11.0}, "list_of_orders": [{"order": "parallel spins", "energy_meV_per_magnetic_atom": 0}, {"order": "spins opposed in none of the Mn–Mn pairs at 4.28 Å and all of the Eu–Mn pairs at 7.80 Å", "energy_meV_per_magnetic_atom": 1.2}, {"order": "spins opposed in half of the Mn–Mn pairs at 4.28 Å and 3/4 of the Eu–Mn pairs at 7.80 Å", "energy_meV_per_magnetic_atom": 22}, {"order": "spins opposed in all of the Mn–Mn pairs at 4.28 Å and all of the Eu–Mn pairs at 7.80 Å", "energy_meV_per_magnetic_atom": 23}, {"order": "Eu opposed to Mn (spins opposed in none of the Mn–Mn pairs at 4.28 Å and all of the Eu–Mn pairs at 7.80 Å)", "energy_meV_per_magnetic_atom": 80}]}, "ground_state": {"method": "r²SCAN+rVV10", "program": "dft", "energy_above_hull_meV_per_atom": 27}, "notes_on_the_results": {"notes": ["By their coarse meshes of k-points, the list's energies can be several meV off.", "The magnetic order is undecided, since the lowest states are too close to rank with confidence. One of them has opposed spins and no net moment, and the values are for another.", "This is the lowest state found from 12 collinear starts. The list's distances and energies, per Eu or Mn atom, are from rougher runs with fewer k-points, on the structure relaxed from parallel spins. With the full k-points, and relaxed only where that promised a gain, the best other state lies 1.1 meV per Eu or Mn atom higher. The list leaves out further states, from +23 up.", "It is a half-metal, with its gap in the minority spin."]}}